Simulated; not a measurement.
{"material": "P6₃/mmc La(0001) on R-3m Bi₂Te₃(0001)", "family": "metals on semiconductors and insulators", "design": {"substrate": "Bi2Te3", "film": "La", "fit": 1}, "method": "One abrupt interface between two stoichiometric slabs in vacuum, at 0 K, with the film strained to the substrate. Indices are on the axes of each space group's standard setting. Each crystal was relaxed beforehand in r²SCAN+rVV10 in VASP. The learned potential PET-MAD ranked its faces and endings, and with D3 chose the arrangement, and but for magnetic metals and some other magnets set the film's thinning and inner displacements and each slab's far face, which DFT holds as they are. r²SCAN+rVV10 in our DFT code (PAW, 480 eV, dipole correction) relaxed up to 6 Å on each side of the interface, and the same atoms of each slab alone, for up to three pairs of endings. The values are those of the pair with the highest work of separation less the cost of its two cuts, which is the potential's less what the bare slabs gain in DFT. Band edges are those of the unstrained bulk crystals in HSE06, plus any spin–orbit shift, lined up by the atoms' potentials in each slab's middle, and followed to the interface along any field there. The spin–orbit shifts of Bi₂Te₃ are HSE06's own, on that build. They're how far the whole zone's edges move, against the mean potential, when the coupling is turned on.", "check_against_measurements": {"summary": "The barriers were compared with published measurements on 249 pairs, whatever face was measured and with a pair's two barriers related by its measured gap, and were 0.45 eV off for electrons and 0.53 for holes (root mean square), with the largest misses on wide gaps. Their differences between two substrates under one metal beat predicting none, though for electrons only narrowly without the gaps of over 5 eV, but those between two metals on one substrate didn't: they were 0.44 eV off against 0.38, though 70% of those measured at 0.2 eV or more had the right sign. The works were compared with those of 62 pairs, mostly from liquid drops on ceramics or glass and then raised by 28% (the median by which the solid metals' calculated surface energies exceed their liquids' measured surface tensions), and were 0.76 J/m² too high on average, most of all on nitrides, SiC and diamond, and their differences were worse than predicting none (1.04 against 0.54 J/m²). The dipole is unchecked. Where two metals' barriers were calculated to differ by 0.65 eV or more, the measured difference was typically a third of that, so a ranking of metals is the calculation's, and may not hold in real contacts. The 25 electron barriers that were calculated at 0.6 eV or less, with 1.5 eV or more for holes, were 0.5 eV too low on average. About a fifth of the library was added after this comparison: most of its magnets, ordered alloys and semimetals, every crystal of over 24 atoms, and those with Pr, Nd or a noble gas. Eleven electron barriers with those metals, seven of them Cr's, were then 0.77 eV off, or 0.43 without Cr on BN, which was 2.2 eV too low. Three more were stopped unfinished.", "properties": {"electron barrier": {"bar": "missed, with an error in a change of substrate of 0.63 eV, against a bar of 0.40 and 1.31 for predicting no change", "least_change_taken_as_resolved": "0.65 eV"}, "hole barrier": {"bar": "missed, with an error in a change of substrate of 0.80 eV, against a bar of 0.40 and 1.71 for predicting no change", "least_change_taken_as_resolved": "0.8 eV"}}, "failed": {"a barrier's change between two metals on one substrate": "an error of 0.44 eV, against a bar of 0.40 and 0.38 for predicting no change", "work of separation": "an error in a change of 1.04 J/m², against a bar of 0.45 and 0.54 for predicting no change"}}, "known_limit": "Against measurements of liquid metals on crystals with a gap, this method's works of separation did worse than predicting no change. They are those of ideal, clean faces, and can be many times the measured ones, above all on diamond, SiC and nitrides. Our DFT code often warns that a k-mesh, which is shifted off Γ, lacks the crystal's symmetry. For 107 bulk crystals with that warning, the HSE06 gaps were within 0.1 eV of VASP's. Its effect on the slabs is untested.", "warnings": ["Nothing tests how far the two crystals would react in time, or whether this interface could be grown. Other faces, endings or oxygen contents can give very different values."], "caution": "Some of these results are doubtful; see the notes after them.", "substrate": {"formula": "Bi2Te3", "space_group": "R-3m", "lattice_lengths_A": [4.393, 4.393, 31.582], "face": "(0001)", "cells_in_the_ending": 1, "outer_planes_before_relaxing": "Te, Bi at 1.7 Å", "on_the_relaxed_bare_face": "each element's outermost atom lies at a depth of 0.0 Å for Te and 1.7 Å for Bi", "hse06_gap_eV": 0.08, "r2scan_rvv10_gap_without_spin_orbit_coupling_eV": 0.72, "spin_orbit_coupling_included": true, "bare_ionisation_energy_eV": 5.3, "bare_electron_affinity_eV": 5.21}, "film": {"formula": "La", "space_group": "P6_3/mmc", "lattice_lengths_A": [3.75, 3.75, 11.956], "face": "(0001)", "cells_in_the_ending": 1, "outer_planes_before_relaxing": "La, La at 3.0 Å", "note": "The lattice lengths are the unstrained crystal's, and the bare levels the strained film's.", "bare_work_function_eV": 3.35}, "fit": "4 cells of La(0001) on 3 of Bi₂Te₃(0001), with [2-1-10] along [10-10], in 50.1 Å² and 61 atoms; the film is strained by +1.5% and +1.5% in the plane", "values": {"electron_barrier_eV": null, "hole_barrier_eV": null, "work_of_separation_J_per_m2": 1.76, "shortest_distance_across_A": 3.04, "interface_dipole_eV": null}, "standard_errors": {"electron_barrier_eV": null, "hole_barrier_eV": null, "interface_dipole_eV": null}, "definitions": {"electron_barrier_eV": "The substrate's conduction edge less the Fermi level.", "hole_barrier_eV": "The Fermi level less the substrate's valence edge.", "work_of_separation_J_per_m2": "The energy to part the interface into two relaxed slabs, with the film still strained.", "shortest_distance_across_A": "The shortest distance between an atom of the substrate and one of the film.", "interface_dipole_eV": "How far joining raises the film's levels against the substrate's, from where a common vacuum level puts them.", "standard_errors": "Rough allowances for tied endings, a field in a slab, charge in r²SCAN's bands or a semimetal's gap on the k-mesh. They aren't statistical, and leave out the method's own error."}, "search": ["the learned potential PET-MAD, with D3's dispersion, relaxed 32 placings, and has a work of separation of 1.79 J/m² for this one", "Bi₂Te₃ ends, before relaxing and in one cell of its face, in Te, Bi at 1.7 Å", "La ends, before relaxing and in one cell of its face, in La, La at 3.0 Å"], "other_endings": [], "bonding": "shortest distance across 3.04 Å (La–Te, the film's atom first); contacts within 1.17 times their covalent radii and 0.7 Å of both atoms' shortest: La–Te 19.9 per nm² at 3.04–3.43 Å", "structure": {"cell_A": [[0.0, 7.609, 0.0], [-6.59, -3.805, 0.0], [0.0, 0.0, 53.76]], "symbols": "Te Bi Te Bi Te Te Bi Te Bi Te Te Bi Te Bi Te Te Bi Te Bi Te Te Bi Te Bi Te Te Bi Te Bi Te Te Bi Te Bi Te Te Bi Te Bi Te Te Bi Te Bi Te La La La La La La La La La La La La La La La La", "substrate_atoms": 45, "positions_from_the_learned_potential_A": [[-4.39, 0.0, 6.66], [-2.19, 1.27, 8.36], [-4.39, 2.54, 10.43], [-4.39, 0.0, 12.47], [-2.2, 1.27, 14.18], [-4.39, 2.54, 17.2], [-2.2, 3.8, 18.92], [-2.2, 1.27, 20.95], [-4.39, 2.54, 22.99], [-2.2, 3.8, 24.71], [-2.2, 1.27, 27.72], [-4.39, 2.54, 29.44], [-4.44, -0.01, 31.39], [-1.97, 1.23, 33.38], [-4.18, 2.22, 35.61], [-6.58, -3.8, 6.66], [-4.39, -2.53, 8.36], [-6.59, -1.26, 10.43], [-6.59, -3.8, 12.47], [-4.39, -2.54, 14.18], [-6.59, -1.27, 17.2], [-4.39, -0.0, 18.92], [-4.39, -2.54, 20.95], [-6.59, -1.27, 22.99], [-4.39, -0.0, 24.71], [-4.39, -2.54, 27.72], [-0.0, 2.54, 29.44], [-6.58, -3.76, 31.41], [-5.73, -1.82, 34.23], [-0.26, 2.65, 36.92], [-2.19, 3.81, 6.66], [-6.58, 1.27, 8.36], [-2.19, -1.26, 10.43], [-2.2, 3.8, 12.47], [-0.0, 5.07, 14.18], [-2.2, -1.27, 17.2], [-0.0, -0.0, 18.92], [-0.0, 5.07, 20.95], [-2.2, -1.27, 22.99], [-0.0, -0.0, 24.71], [-6.59, 1.27, 27.72], [-2.2, -1.27, 29.44], [-2.19, 3.8, 31.65], [-6.43, 1.02, 33.38], [-1.87, 6.31, 35.62], [-1.44, 5.84, 47.1], [-2.53, 3.93, 44.37], [-0.52, 3.97, 41.39], [-2.96, 4.22, 37.75], [-1.44, 2.03, 47.1], [-2.53, 0.12, 44.37], [-0.46, -0.08, 41.43], [-2.69, 0.53, 38.07], [-4.74, 3.93, 47.1], [-5.82, 2.03, 44.37], [-3.81, 2.05, 40.92], [-6.25, 1.98, 37.98], [-4.74, 0.13, 47.1], [-5.82, -1.78, 44.37], [-3.42, -1.78, 41.4], [-5.77, -1.89, 39.67]], "relaxed_positions_A": [[-4.39, 0.0, 6.66], [-2.19, 1.27, 8.36], [-4.39, 2.54, 10.43], [-4.39, 0.0, 12.47], [-2.2, 1.27, 14.18], [-4.39, 2.54, 17.2], [-2.2, 3.8, 18.92], [-2.2, 1.27, 20.95], [-4.39, 2.54, 22.99], [-2.2, 3.8, 24.71], [-2.2, 1.27, 27.72], [-4.39, 2.54, 29.44], [-4.41, -0.01, 31.4], [-1.92, 1.24, 33.38], [-4.2, 2.2, 35.58], [-6.58, -3.8, 6.66], [-4.39, -2.53, 8.36], [-6.59, -1.26, 10.43], [-6.59, -3.8, 12.47], [-4.39, -2.54, 14.18], [-6.59, -1.27, 17.2], [-4.39, 0.0, 18.92], [-4.39, -2.54, 20.95], [-6.59, -1.27, 22.99], [-4.39, 0.0, 24.71], [-4.39, -2.54, 27.72], [0.0, 2.54, 29.44], [-6.59, -3.79, 31.41], [-5.7, -1.81, 34.28], [-0.12, 2.62, 37.0], [-2.19, 3.81, 6.66], [-6.58, 1.27, 8.36], [-2.19, -1.26, 10.43], [-2.2, 3.8, 12.47], [0.0, 5.07, 14.18], [-2.2, -1.27, 17.2], [0.0, 0.0, 18.92], [0.0, 5.07, 20.95], [-2.2, -1.27, 22.99], [0.0, 0.0, 24.71], [-6.59, 1.27, 27.72], [-2.2, -1.27, 29.44], [-2.2, 3.8, 31.68], [-6.42, 1.01, 33.38], [-1.86, 6.33, 35.59], [-1.5, 5.92, 47.23], [-2.59, 4.01, 44.5], [-0.45, 4.12, 41.58], [-2.9, 4.15, 37.7], [-1.5, 2.11, 47.23], [-2.59, 0.21, 44.5], [-0.46, -0.02, 41.58], [-2.62, 0.55, 38.1], [-4.8, 4.02, 47.23], [-5.88, 2.11, 44.5], [-3.73, 2.14, 41.08], [-6.22, 1.97, 38.04], [-4.8, 0.21, 47.23], [-5.88, -1.7, 44.5], [-3.37, -1.74, 41.45], [-5.83, -1.78, 39.85]], "largest_force_eV_per_A": 0.043}, "notes_on_the_results": {"warnings": ["Spin–orbit coupling may close or invert Bi₂Te₃'s gap, so its edges may be out by a few tenths of an eV.", "The joined cell has rearranged, moving an atom of Te in Bi₂Te₃ by 1.8 Å and an atom of La in La by 1.4 Å, and another search could end elsewhere.", "The crystals have begun to react or mix, and the values include that. These atoms have lost at least half of their shortest bonds to their own crystal, and are bonded to the other: 1 Te of Bi₂Te₃ (from Bi to La).", "In the joined cell, through much of the slab of La, some distances between neighbours have changed by about 0.7 Å beyond any strain, so it may no longer have the structure that is named.", "The comparison with measurements had no search of the whole zone, and took every spin–orbit shift from r²SCAN, so it doesn't test how the edges of Bi₂Te₃ are found here."], "why_null": "Values of electron_barrier_eV, hole_barrier_eV and interface_dipole_eV that aren't known to be sound are left out."}, "run_times": ["structure search with the learned potential PET-MAD and D3 (61 atoms): 114 s on 16 vCPUs (AMD EPYC).", "r²SCAN+rVV10 potentials and edges of a bulk crystal in our DFT code (5 atoms): 7 s on 16 vCPUs (AMD EPYC).", "HSE06 band edges of a bulk crystal in our DFT code (5 atoms): 10 s on 16 vCPUs (AMD EPYC).", "r²SCAN+rVV10 relaxation of a slab in our DFT code, 2 runs (45 to 61 atoms): 37 to 616 s each on 16 vCPUs (AMD EPYC).", "r²SCAN+rVV10 single point of a slab in our DFT code, 2 runs (45 to 61 atoms): 89 to 233 s each on 16 vCPUs (AMD EPYC, Intel Xeon).", "r²SCAN+rVV10 relaxation of a slab in our DFT code (16 atoms): 121 s on 16 vCPUs (AMD EPYC).", "r²SCAN+rVV10 single point of a slab in our DFT code (16 atoms): 34 s on 16 vCPUs (AMD EPYC).", "HSE06 band edges of Bi₂Te₃, at listed points and over the zone, in our DFT code (5 atoms): 14 s on 16 vCPUs (AMD EPYC).", "HSE06 band edges of Bi₂Te₃ over the zone, without and with spin–orbit coupling, each started from r²SCAN, in our DFT code (5 atoms): 174 s on 16 vCPUs (Intel Xeon)."]}